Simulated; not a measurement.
{"formula": "Mn3C2", "space_group": "Pnma", "property": "altermagnetism and spin splitting", "method": {"name": "r²SCAN", "program": "dft", "known_error": "Its classing of a given order agreed with a second analysis for all 137 antiferromagnets in our tests, so it is as sure as the calculated order and structure."}, "notes": ["The remaining notes are on the crystal's structure and ground state.", "A non-collinear magnetic order, of which none was calculated, may be lower.", "r²SCAN can give a metal moments that are too large, or that the real one lacks, and can choose the wrong order."], "caution": "The crystal's structure or ground state is in some doubt; see the notes after the results.", "structure": {"cell": {"a": 5.724, "b": 2.84, "c": 11.264}, "sites": [["Mn", "4c", 0.0379, 0.25, 0.0979], ["Mn", "4c", 0.1656, 0.25, 0.7286], ["Mn", "4c", 0.3648, 0.25, 0.9281], ["C", "4c", 0.0993, 0.25, 0.2856], ["C", "4c", 0.2337, 0.25, 0.5445]], "relaxed_in": "r²SCAN", "starting_structure": "a guess, made by putting other elements into another crystal's structure, and relaxing or resizing it with learned potentials"}, "values": {"is_altermagnet": false, "largest_spin_moment_within_a_sphere_μB": 2.71, "best_other_order_less_best_altermagnet_meV_per_magnetic_atom": -19}, "ground_state": {"method": "r²SCAN", "program": "dft", "energy_above_hull_meV_per_atom": 86, "magnetic_order": "antiferromagnetic", "kind_of_order_is_decided_in_this_method": false}, "notes_on_the_results": {"notes": ["In the calculated order, spins are opposed in half of the Mn2–Mn3 pairs at 2.47 Å and in half at 2.52 Å. An element's sites are numbered as they come in the structure. The real crystal's pattern can be another.", "It isn't an altermagnet, since an inversion takes one spin's atoms to the other's, which makes the two spins' bands the same at every k-point. Of the orders that were searched, the best altermagnet lies 19 meV per Mn higher. That compares the best order of each sort on the structure and k-points of the search's rougher runs, and so leaves out what each gains by relaxing.", "The remaining notes are on the crystal's structure and ground state.", "The magnetic order is undecided, since the lowest states are too close to rank with confidence.", "In its magnetic order, a distortion strains the crystal by up to 0.5% and shifts atoms by up to 0.02 Å, which is averaged out in the structure that is given."]}}